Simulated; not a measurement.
{"formula": "CaSb2O4", "space_group": "C2/m", "property": "dielectric response", "method": {"name": "r²SCAN perturbation theory for the field, and r²SCAN+rVV10 finite displacements for the vibrations, at 0 K", "program": "dft", "known_error": "In our tests against measurements, in r²SCAN, electronic permittivities of main-group and closed-shell compounds were typically 4% too high (65 crystals), and static ones under 20 were 4% off (85, mostly measured at room temperature)."}, "notes": ["The indices and the reflectance, at normal incidence, hold well below the gap and above the vibrations, and the polarisability is by Clausius and Mossotti's relation. A single permittivity is a mean over directions, and the single index and the reflectance follow from the mean electronic permittivity. The principal indices are listed lowest first, and the birefringence is their spread.", "Tensors have x along a and y in the plane of a and b, and a Born tensor is that of the atom at its site's listed position, with a row for each direction of the field. An element's sites are numbered in the structure's order.", "The listed frequencies are harmonic, at Γ and transverse, with each degenerate set given once. Stability away from Γ wasn't calculated.", "The values leave out spin–orbit coupling.", "The remaining notes are on the crystal's structure and ground state.", "The gap in r²SCAN+rVV10 is typically 20 to 30% too narrow, by our tests."], "caution": "The crystal's structure or ground state is in some doubt; see the notes after the results.", "structure": {"cell": {"a": 18.975, "b": 4.083, "c": 5.958, "beta": 96.84}, "sites": [["Ca", "4i", 0.2413, 0, 0.2537], ["Sb", "4i", 0.0986, 0, 0.8411], ["Sb", "4i", 0.4127, 0, 0.708], ["O", "4i", 0.1007, 0, 0.1866], ["O", "4i", 0.2, 0, 0.8623], ["O", "4i", 0.3137, 0, 0.5929], ["O", "4i", 0.4046, 0, 0.0474]], "relaxed_in": "r²SCAN+rVV10", "starting_structure": "a guess, made by putting other elements into another crystal's structure, and relaxing or resizing it with learned potentials"}, "values": {"static_permittivity": 13.8, "electronic_permittivity": 4.35, "ionic_permittivity": 9.45, "refractive_index": 2.09, "principal_refractive_indices": [1.968, 2.067, 2.217], "birefringence": 0.249, "reflectance_below_the_gap": 0.124, "electronic_polarisability_Å3_per_formula_unit": 14.4, "static_permittivity_tensor": [[7.39, 0, -0.27], [0, 26.0, 0], [-0.27, 0, 8.0]], "electronic_permittivity_tensor": [[3.87, 0, 0.01], [0, 4.92, 0], [0.01, 0, 4.27]], "born_charges_e": [{"site": "Ca", "mean": 2.51, "tensor": [[2.69, 0, 0.28], [0, 2.42, 0], [0.13, 0, 2.42]]}, {"site": "Sb1", "mean": 3.24, "tensor": [[2.35, 0, -0.02], [0, 4.64, 0], [0.03, 0, 2.74]]}, {"site": "Sb2", "mean": 3.34, "tensor": [[2.37, 0, 0.02], [0, 4.59, 0], [0.01, 0, 3.07]]}, {"site": "O1", "mean": -2.58, "tensor": [[-1.16, 0, 0.46], [0, -4.21, 0], [0.23, 0, -2.35]]}, {"site": "O2", "mean": -1.89, "tensor": [[-2.73, 0, -0.4], [0, -1.53, 0], [0.23, 0, -1.42]]}, {"site": "O3", "mean": -2.03, "tensor": [[-2.61, 0, -0.36], [0, -1.63, 0], [-0.89, 0, -1.86]]}, {"site": "O4", "mean": -2.59, "tensor": [[-0.9, 0, 0.02], [0, -4.28, 0], [0.26, 0, -2.59]]}], "infrared_active_frequencies_cm-1": [82, 116, 127, 153, 172, 209, 224, 238, 273, 287, 311, 323, 400, 514, 551, 617, 677, 684], "permittivity_that_each_adds": [0.03, 0.01, 0.05, 0.12, 0.23, 0.02, 0.33, 5.89, 0.44, 0.0, 1.09, 0.26, 0.11, 0.54, 0.03, 0.0, 0.29, 0.02], "other_optical_frequencies_cm-1": [38, 58, 94, 107, 112, 158, 177, 198, 204, 235, 245, 289, 305, 313, 317, 384, 510, 555, 617, 674, 753], "highest_polar_longitudinal_frequency_cm-1": 762}, "ground_state": {"method": "r²SCAN+rVV10", "program": "dft", "energy_above_hull_meV_per_atom": 16, "magnetic_order": "none"}, "notes_on_the_results": {"notes": ["Light that passes straight through the layers has indices of 2.065 and 2.217, which differ by 0.153.", "For a field straight across the layers the static permittivity is 7.34. Of the 9.45 that the ions add to the mean permittivity, 5.89 comes from the vibration at 238 cm⁻¹ (kinetic energy 82% O and 12% Sb) and 1.09 from that at 311 cm⁻¹ (98% O). The lowest vibration that adds 0.1 or more is at 153 cm⁻¹ (46% Ca and 45% Sb), and adds 0.12. The polar vibrations' mean frequency, weighted by what each adds and taken over inverse squares, is 252 cm⁻¹. That leaves out those under 153 cm⁻¹, which together add only 0.09.", "The lowest optical vibration's kinetic energy is 84% Sb and 15% O, and the highest one's 91% O.", "The structure's symmetry forbids piezoelectricity.", "The remaining notes are on the crystal's structure and ground state.", "Learned potentials relaxed some other structures of this formula and put them higher, and DFT didn't calculate them, so one may still be lower."]}, "run_times": {"this_property": ["r²SCAN+rVV10 finite-difference Γ-point phonons with their ground state (14 atoms, 48 k-points): 40 s on 16 vCPUs (AMD EPYC).", "r²SCAN DFPT permittivity and Born charges with their ground state (14 atoms, 48 k-points, further k-points of its own for the field's response): 22 s on 16 vCPUs (Intel Xeon).", "Together these used 17 vCPU-minutes."]}}